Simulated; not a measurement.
{"film": "amorphous In–Ga–Zn oxide (In:Ga:Zn = 4:2:3)", "defect": "one added F", "series": "Added F atoms in amorphous In–Ga–Zn oxide (In:Ga:Zn = 4:2:3), from site to site", "method": "Plane-wave PAW DFT in our DFT code, at the one k-point (¼, ¼, ¼) and at the film's own fixed lattice. r²SCAN found the structures, with the middle of a smooth cutoff at 330 eV in the searches and then at 540 eV. HSE06, DD-PBE0 and HISS are single points at those structures, at 510 eV. DD-PBE0 has 1/ε∞ = 0.267 of exact exchange, by the film's calculated ε∞, and HISS is a double range-separated hybrid. An even number of electrons was relaxed without spin, and then tested for a lower magnetic state in r²SCAN, but not in the hybrids. \"HSE06, relaxed\" is no single point, but has each structure converged again in HSE06. At each charge DFT relaxed starting structures about the site. Where a first round of those gave a form of the wanted sort, with an even number of electrons, a learned potential proposed more. The lowest form of that sort was taken, which needn't be the lowest in the cell. Where hops were searched, it then settled, step by step, into any lower minimum that it reaches with its charge kept, either over less than 0.2 eV or, if that minimum is no hop away, by a way no higher than its lowest hop. The film wasn't annealed about it. Only the ion F⁻ was searched, between the film's atoms or in the place of an O that it pushes out. The first starts lay within about 3.5 Å of the chosen O, and were followed wherever they relaxed to. A hop moves the defect by over 1.5 Å, or changes which anions are bonded to each other. It keeps its charge all the way, and in r²SCAN has a barrier back of at least 0.15 eV. Ways on which the charge leaves for a band weren't aimed at, and don't count. A move of under 2.5 Å counts only if the ion both loses a metal and gains one. Changing places with an O was hardly searched. A hop may only cross the void that it's in, and leaving that can take several times as much, so the lowest doesn't show how mobile it is. A hop's barrier is r²SCAN's highest saddle over the start, with no zero-point energy or correction for images. Where it has several, those within 0.1 eV of that one were tested too, and some lower ones, as where its prefactor is large. Its rate adds the waiting time over any of them that lengthens the wait by a quarter or more in some method. An untested one may still be the slowest. A rate is along that one way, and counts no time in any minimum but the start. A hop's end may fall further. A single hop may be undone, so these aren't the activation energies of diffusion. Climbing-image nudged elastic bands (NEBs) ran towards the likeliest neighbouring minima. A saddle was sought at each hump, and any that converged was relaxed down both sides, until saddles, or NEBs with no hump, joined the two ends, or a few rounds had run. The lowest hops found are given, with each sort of end in turn. Rates are from harmonic transition-state theory with quantum modes and no thermal expansion, times Skodje and Truhlar's tunnelling factor for a parabolic barrier. A prefactor is one saddle's rate divided by exp(−barrier/kT), so it includes the zero-point energy, which the barrier leaves out. Every method's rate has r²SCAN's prefactor, in which any other mode within 15 cm⁻¹ of zero counts as 15. The modes are the whole cell's, at the lower cutoff. Structures and charges are r²SCAN's. A way that was still unjoined after a few rounds of NEBs was dropped, unless those put it under every joined hop, in which case more were run. In, Ga and Zn count as bonded to O, F or N within 2.65, 2.35 and 2.5 Å, and to Cl within 0.35 more. Two anions are bonded within 2.1 Å, or 2.3 with Cl. A metal's count of O leaves out an added O₂. Its bond to O is broken or made if it passes that length by 0.15 Å on both sides.", "film's_making": "The film is modelled by 6 cubic, periodic and stoichiometric cells of 168 atoms, with no surface and no hydrogen of their own. A learned potential cooled each from a melt, at 10 K/ps from 1,900 to 700 K, at no pressure. 2 more of this film's cells were dropped for beginning to crystallise. r²SCAN relaxed the cells to zero pressure, though a cube keeps a shear stress of about 1 GPa, and aged them: it put a vacancy (neutral, and +2) or a proton at each O, or a hydride beside each metal atom, relaxed, undid that and relaxed again, and kept any form that was over 0.04 eV lower with no O–O or metal–metal bond. A wider search can still find lower ones. A sputtered or ALD film isn't made so, and its structure may differ.", "known_errors": "At 14 sites of seven such defects in two compositions, r²SCAN's search was repeated with about twice the starts and paths. Two, of F and Cl in an O's place, found lower starts and hadn't ended. Of the others' 14 lowest barriers, eight stayed within 0.05 eV, and six fell, by 3 to 23%, so a lower hop is often missed. Converged again in cells four times as large, in r²SCAN at the lower cutoff, 13 barriers moved by 0.06 eV (root mean square; 4% of their mean), and one of them by about 20%. Another, which moves 26 atoms, didn't converge there. At the same structures, 94 r²SCAN barriers, none of them O₂'s, differed in VASP by 0.05 eV (root mean square; 4% of their mean), and the oxide ion's by 9%. Against the RPA at the same structures, 131 barriers of F, Cl, N₂ and the oxide ion differed by 8% in r²SCAN, 4% in HSE06, 5% in DD-PBE0 and 14% in HISS (root mean squares, over their mean of 1.3 eV). These defects' prefactors weren't tested, and nor was the harmonic approximation.", "lab_check": "We know of no measured barrier or rate that is surely this defect's, so these values are unchecked.", "cell": {"atoms": "In32 Ga16 Zn24 O96", "side_Å": 12.83, "film's_density_g/cm³": 6.04}, "site": "cell 1, site 121, an O that was chosen at random, apart from its cell's others", "charges": [{"charge": "−1", "start": {"it_is": "a fluoride ion", "its_anions": [{"atom": "F", "its_metals_(and_how_many_O_each_has)": "In at 2.23 Å (5 O), In at 2.25 Å (6 O), Zn at 2.49 Å (4 O)", "Bader_charge_e": -0.81}]}, "search": "21 relaxations at neighbouring places, 23 NEBs and 27 saddles, some of which may be the same", "hops": [{"hop": "F moves to another place", "its_move_Å": 1.51, "its_metals": {"kept": "In", "lost": "InZn", "gained": "InGa"}, "saddles_on_the_way": 2, "film's_change": {"furthest_move": "O by 2.85 Å", "move_over_0.5_Å": "2 O, 1 F, 1 Ga and 3 Zn", "bonds_broken": "2 In–O, 3 Ga–O and 4 Zn–O", "bonds_made": "1 Ga–O and 5 Zn–O"}, "saddle": {"its_unstable_mode_moves_most": "O", "its_anions": [{"atom": "F", "its_metals_(and_how_many_O_each_has)": "In at 2.18 Å (5 O), In at 2.26 Å (5 O), In at 2.60 Å (6 O)", "Bader_charge_e": -0.81}], "moving_O's_metals": "Ga at 1.85 Å (5 O), Zn at 2.01 Å (5 O), In at 2.07 Å (6 O)", "atoms_within_3.5_Å_of_the_moving_O_xyz": "O 0.00 0.00 0.00; Ga -0.86 0.82 -1.42; Zn -1.13 0.72 1.50; In 1.84 -0.27 0.93; O -2.05 -1.05 1.22; O -1.64 2.12 -0.22; O 2.45 0.00 -1.17; Ga -0.66 -2.32 1.32; F -0.60 -2.12 -1.73; O 0.61 0.57 2.76; O 0.97 -1.92 1.98; O 0.32 2.27 -1.88; O -2.43 -0.14 -1.79; In 1.35 -1.24 -2.46; Ga -0.04 3.17 0.03; O -0.20 -0.07 -3.31; Zn -2.99 -1.53 -0.47", "imaginary_wavenumber_cm⁻¹": 97}, "end": {"it_is": "a fluoride ion", "its_anions": [{"atom": "F", "its_metals_(and_how_many_O_each_has)": "In at 2.24 Å (5 O), Ga at 2.31 Å (4 O), In at 2.37 Å (5 O)", "Bader_charge_e": -0.82}]}, "end_over_the_start_eV": {"r²SCAN": -0.11, "HSE06": -0.17, "DD-PBE0": -0.17, "HISS": -0.21, "HSE06, relaxed": -0.17}, "barrier_eV": {"r²SCAN": 0.74, "HSE06": 0.77, "DD-PBE0": 0.78, "HISS": 0.86, "HSE06, relaxed": 0.75}, "barrier's_range_across_methods": {"eV": 0.11, "percent_of_their_mean": 15}, "zero-point_change_eV": -0.05, "rates": {"100 °C": {"prefactor_THz": 100.0, "log10_of_the_rate_per_second": {"r²SCAN": 4.0, "HSE06": 3.6, "DD-PBE0": 3.4, "HISS": 2.5, "HSE06, relaxed": 3.9}, "range_in_decades": 1.5}, "250 °C": {"prefactor_THz": 93.0, "log10_of_the_rate_per_second": {"r²SCAN": 6.8, "HSE06": 6.5, "DD-PBE0": 6.4, "HISS": 5.7, "HSE06, relaxed": 6.7}, "range_in_decades": 1.1}, "400 °C": {"prefactor_THz": 89.0, "log10_of_the_rate_per_second": {"r²SCAN": 8.4, "HSE06": 8.2, "DD-PBE0": 8.1, "HISS": 7.5, "HSE06, relaxed": 8.3}, "range_in_decades": 0.9}}}, {"hop": "F moves to another place", "its_move_Å": 2.21, "its_metals": {"kept": "InZn", "lost": "In", "gained": "GaZn"}, "saddles_on_the_way": 1, "film's_change": {"furthest_move": "F by 2.21 Å", "move_over_0.5_Å": "1 F, 4 O and 3 Zn", "bonds_broken": "1 In–O and 4 Zn–O", "bonds_made": "1 In–O, 1 Ga–O and 2 Zn–O"}, "saddle": {"its_unstable_mode_moves_most": "F", "its_anions": [{"atom": "F", "its_metals_(and_how_many_O_each_has)": "Zn at 1.93 Å (3 O), In at 2.13 Å (5 O)", "Bader_charge_e": -0.8}], "atoms_within_3.5_Å_of_the_moving_F_xyz": "F 0.00 0.00 0.00; Zn -1.13 -0.11 1.56; In -0.09 0.05 -2.13; Ga 1.31 1.96 0.51; O 2.20 0.28 1.07; O -1.35 -1.50 -1.54; O 1.65 1.24 -1.59; O -0.37 2.61 0.74; O 0.09 0.53 2.93; O -1.40 -2.08 1.75; O -1.95 1.19 -2.06; O -2.95 -0.04 0.90; Zn -1.54 2.59 -0.74; Ga 1.48 -0.80 2.73; In -1.22 -3.12 -0.19; In -3.20 -0.48 -1.23", "imaginary_wavenumber_cm⁻¹": 98}, "end": {"it_is": "a fluoride ion", "its_anions": [{"atom": "F", "its_metals_(and_how_many_O_each_has)": "Zn at 1.97 Å (3 O), Ga at 2.22 Å (5 O), In at 2.27 Å (5 O), Zn at 2.29 Å (4 O)", "Bader_charge_e": -0.81}]}, "end_over_the_start_eV": {"r²SCAN": 0.45, "HSE06": 0.6, "DD-PBE0": 0.64, "HISS": 0.89, "HSE06, relaxed": 0.6}, "barrier_eV": {"r²SCAN": 0.88, "HSE06": 0.9, "DD-PBE0": 0.92, "HISS": 1.0, "HSE06, relaxed": 0.9}, "barrier's_range_across_methods": {"eV": 0.11, "percent_of_their_mean": 12}, "zero-point_change_eV": -0.02, "rates": {"100 °C": {"prefactor_THz": 12.0, "log10_of_the_rate_per_second": {"r²SCAN": 1.1, "HSE06": 0.8, "DD-PBE0": 0.6, "HISS": -0.4, "HSE06, relaxed": 0.9}, "range_in_decades": 1.5}, "250 °C": {"prefactor_THz": 11.0, "log10_of_the_rate_per_second": {"r²SCAN": 4.5, "HSE06": 4.3, "DD-PBE0": 4.2, "HISS": 3.4, "HSE06, relaxed": 4.3}, "range_in_decades": 1.1}, "400 °C": {"prefactor_THz": 11.0, "log10_of_the_rate_per_second": {"r²SCAN": 6.4, "HSE06": 6.3, "DD-PBE0": 6.1, "HISS": 5.6, "HSE06, relaxed": 6.3}, "range_in_decades": 0.8}}}], "barriers_of_the_other_hops_that_were_found,_in_r²SCAN_at_the_lower_cutoff_eV": [1.33, 1.6, 1.95, 2.06, 2.23, 2.34], "notes": ["r²SCAN's search also met a minimum 0.51 eV under the start, with the defect 5.3 Å away and 2 of the atoms moved by over 0.5 Å."]}], "note_on_the_runs": "A run of rough relaxations has up to four, with the time of all and the steps of the longest.", "run_times": ["rough r²SCAN relaxations of a search, in our DFT code, 6 runs (169 atoms): 337 to 1,084 s each on 4 vCPUs (AMD EPYC, Intel Xeon).", "rough r²SCAN bands, with their saddles and descents, in our DFT code, 23 runs (169 atoms): 368 to 7,666 s each on 4 vCPUs (AMD EPYC, AMD EPYC 9755, Intel Xeon).", "r²SCAN saddle search and single point, in our DFT code, 2 runs (169 atoms): 239 to 582 s each on 8 vCPUs (AMD EPYC, Intel Xeon).", "single points in HSE06, DD-PBE0, HISS, with the search for lower states, in our DFT code, 4 runs (169 atoms): 40 to 45 s each on one H100.", "HSE06 saddle search and single point, in our DFT code, 2 runs (169 atoms): 30 to 63 s each on one H100.", "r²SCAN relaxation and single point, in our DFT code, 2 runs (169 atoms): 203 to 214 s each on 8 vCPUs (AMD EPYC).", "HSE06 relaxation and single point, in our DFT code, 2 runs (169 atoms): 24 to 35 s each on one H100.", "the whole cell's rough r²SCAN force constants, by finite differences, in our DFT code, 3 runs (169 atoms): 208 to 228 s each on one H100."]}